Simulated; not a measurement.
{"subject": "Segregation of Mg to the Σ3 (112)[1-10] symmetric tilt boundary of Al (fcc)", "series": ["Guests at the Σ3 (112)[1-10] symmetric tilt boundary of Al (fcc), in which the guest changes", "Mg at the grain boundaries of Al (fcc), in which the boundary changes", "Mg at the Σ3 (112)[1-10] symmetric tilt boundary of fcc metals, in which the host changes"], "method": "Plane-wave PAW r²SCAN, at a cutoff of 300 eV, with no spin–orbit coupling, zero-point energy or entropy. The periodic cell has 128 sites and one guest for every 0.78 nm² of the boundary, 8.9 Å from its images. Its size is fixed, and its second boundary, whose atoms are held, is 13.4 Å away. The learned potential PET-MAD proposed forms at the boundary from 24 starts. r²SCAN relaxed 6 of those forms, mostly the likeliest to be lowest. The perfect crystal, in a cell of 256 sites, was searched likewise. The starts had the guest both on sites and in holes, and an atom that it replaces goes to the perfect crystal. A guest beside a vacancy wasn't tried, and a large one may lie lower there. Relaxations ran to 0.015 eV/Å, looser than the program's default, on 4 k-points with a Gaussian smearing of 0.25 eV. Each energy is a single point on 26 k-points, at a smearing of 0.15 eV, with a search for lower electronic states, extrapolated to no smearing. In those the program solves a few k-points and interpolates to the rest, which isn't its default, and the search's trials take a coarser mesh. The other cells' meshes are about as dense. The other methods are such single points on r²SCAN's lowest structures, scaled to their own volume of Al: PBEsol (300 eV, lengths × 1.0048) and RPBE (300 eV, lengths × 1.0177). Neighbours are an element's atoms up to 1.25 times as far as its nearest. A segregation energy is a form's energy less that of the guest's lowest form in the perfect crystal, so a negative one means that the boundary binds it. Whether the guest would dissolve or precipitate isn't tested.", "known_errors": "In our tests on 14 cases in metals, twice the area moved the lowest segregation energy by 0.04 eV on average (6% of the mean size, and at most 0.20 eV), and the change in the work of separation by 0.05 eV on average (5% of the mean size, and at most 0.39 eV). Harder searches on other potentials found a form over 0.05 eV lower, in the bulk or at the boundary, in none of 40 random cases, and on the faces in 1 of 40.", "lab_check": "This sort missed its lab check, of segregation energies in metals. Differences between guests' enthalpies in one metal were off by 0.43 eV, or 139% of their measured size. The median of three of our higher-energy boundaries stood for a polycrystal. Ours is the lowest site's energy at 0 K, while a measurement is made hot, and averages over many sites.", "clean_boundary": {"method": "r²SCAN", "crystal": "fcc", "sigma": 3, "disorientation_deg": 60.0, "energy_J_m2": 0.508, "excess_volume_A": 0.34, "work_of_separation_J_m2": 1.65, "roomiest_hole_radius_A": 2.2, "roomiest_hole_radius_in_the_bulk_A": 2.0, "repeat_in_coincidence_cells": 1, "found_by": "A search of 2,424 trials on interatomic potentials, ranked by the learned PET-MAD, varied the grains' slide, the boundary's number of atoms and its repeat, at the crystal's composition. r²SCAN relaxed the lowest candidates, and this is the lowest of those that ended soundly, or the simplest that ties with it."}, "in_the_perfect_crystal": [{"form": "in place of Al", "r²SCAN": {"site_without_the_guest": {"neighbours": "12 Al at a mean 2.82 Å", "Voronoi_volume_A3": 15.9}, "guest_to_neighbours_A": {"Al": [2.86, 2.86, 2.86, 2.86, 2.86, 2.86, 2.86, 2.86, 2.86, 2.86, 2.86, 2.86]}, "guest_Voronoi_volume_A3": 16.5, "largest_move_of_the_host_A": 0.03, "guest_Bader_charge_e": 1.55}}], "at_the_boundary": [{"form": "in place of Al, 2.2 Å from the plane (the roomiest site)", "such_places_per_nm2": 5.12, "r²SCAN": {"site_without_the_guest": {"neighbours": "11 Al at a mean 2.88 Å", "Voronoi_volume_A3": 17.8}, "guest_off_that_site_A": 0.31, "guest_to_neighbours_A": {"Al": [2.84, 2.84, 2.84, 2.89, 2.89, 2.9, 2.9, 3.01, 3.17, 3.18, 3.21, 3.39, 3.39]}, "guest_Voronoi_volume_A3": 19.0, "largest_move_of_the_host_A": 0.18, "guest_Bader_charge_e": 1.53, "segregation_energy_eV": -0.23}}, {"form": "in place of Al, 1.1 Å from the plane", "such_places_per_nm2": 5.12, "r²SCAN": {"site_without_the_guest": {"neighbours": "11 Al at a mean 2.84 Å", "Voronoi_volume_A3": 17.3}, "guest_to_neighbours_A": {"Al": [2.83, 2.83, 2.86, 2.86, 2.87, 2.87, 2.95, 2.95, 3.03, 3.06, 3.07, 3.41, 3.42]}, "guest_Voronoi_volume_A3": 18.2, "largest_move_of_the_host_A": 0.22, "guest_Bader_charge_e": 1.55, "segregation_energy_eV": -0.21}}, {"form": "in place of Al, 0.7 Å from the plane", "such_places_per_nm2": 5.12, "r²SCAN": {"site_without_the_guest": {"neighbours": "11 Al at a mean 2.85 Å", "Voronoi_volume_A3": 17.3}, "guest_to_neighbours_A": {"Al": [2.86, 2.86, 2.86, 2.87, 2.87, 2.88, 2.88, 2.92, 2.93, 2.95, 3.16]}, "guest_Voronoi_volume_A3": 18.5, "largest_move_of_the_host_A": 0.18, "guest_Bader_charge_e": 1.52, "segregation_energy_eV": -0.09}}, {"form": "in place of Al, 2.1 Å from the plane", "such_places_per_nm2": 5.12, "r²SCAN": {"site_without_the_guest": {"neighbours": "11 Al at a mean 2.82 Å", "Voronoi_volume_A3": 16.7}, "guest_off_that_site_A": 0.5, "guest_to_neighbours_A": {"Al": [2.85, 2.85, 2.86, 2.86, 2.88, 2.88, 2.89, 2.91, 3.11, 3.11, 3.2]}, "guest_Voronoi_volume_A3": 19.0, "largest_move_of_the_host_A": 0.6, "guest_Bader_charge_e": 1.53, "segregation_energy_eV": -0.05}}, {"form": "in place of Al, 3.1 Å from the plane", "such_places_per_nm2": 5.12, "r²SCAN": {"site_without_the_guest": {"neighbours": "12 Al at a mean 2.83 Å", "Voronoi_volume_A3": 16.0}, "guest_to_neighbours_A": {"Al": [2.79, 2.85, 2.85, 2.85, 2.86, 2.86, 2.88, 2.89, 2.89, 2.9, 2.9, 2.9]}, "guest_Voronoi_volume_A3": 16.6, "largest_move_of_the_host_A": 0.1, "guest_Bader_charge_e": 1.55, "segregation_energy_eV": -0.03}}, {"form": "in place of Al, 1.7 Å from the plane (the tightest site)", "such_places_per_nm2": 5.12, "r²SCAN": {"site_without_the_guest": {"neighbours": "11 Al at a mean 2.77 Å", "Voronoi_volume_A3": 15.6}, "guest_off_that_site_A": 0.59, "guest_to_neighbours_A": {"Al": [2.84, 2.84, 2.84, 2.85, 2.86, 2.86, 2.94, 2.96, 2.97, 3.03, 3.03, 3.38, 3.38]}, "guest_Voronoi_volume_A3": 17.9, "largest_move_of_the_host_A": 0.71, "guest_Bader_charge_e": 1.55, "segregation_energy_eV": 0.0}}], "lowest_form": {"segregation_energy_eV": {"r²SCAN": -0.23, "PBEsol": -0.21, "RPBE": -0.21}, "agreement": "The methods agree on the sign. In r²SCAN, PBEsol and RPBE the boundary binds the guest. They span 0.02 eV, or 9% of the largest."}, "cohesion": {"method": "The cell is parted at the weakest cut that was found for the clean boundary (others may be as weak) by 13 Å of vacuum, with a dipole correction, and relaxed. The change in the work of separation is the guest's energy on the faces less that in its lowest form at the boundary (Rice and Wang's measure), so a positive one strengthens it and a negative one embrittles it. This is ideal brittle parting, with no plasticity, and it matters only as far as the guest gathers there. r²SCAN relaxed 4 of the potential's forms on the faces.", "lab_check": "This sort passed its lab check, of the sign of a guest's effect on cohesion in metals. Most of those measurements are loose, and the size of the change is unchecked.", "with_the_guest_in_its_lowest_form_on_or_just_under_either_face": {"form": "in place of Al, 0.3 Å beyond the outermost plane of a face", "r²SCAN": {"site_without_the_guest": {"neighbours": "7 Al at a mean 2.80 Å"}, "guest_off_that_site_A": 0.35, "guest_to_neighbours_A": {"Al": [2.91, 2.91, 2.91, 2.94, 2.94, 3.02, 3.02]}, "largest_move_of_the_host_A": 0.14, "guest_Bader_charge_e": 1.33, "change_in_work_function_eV": -0.21, "segregation_energy_eV": -0.4}, "change_in_work_of_separation_eV_per_guest": {"r²SCAN": -0.17, "PBEsol": -0.17, "RPBE": -0.11}, "at_this_coverage": {"r²SCAN": {"J_m2": -0.03, "percent_of_the_clean_work": -2.1}}, "agreement": "The methods agree on the sign. In r²SCAN, PBEsol and RPBE it lowers the work of separation of the boundary. They span 0.06 eV, or 35% of the largest."}, "with_the_guest_left_where_that_cut_finds_it": {"form": "in place of Al, 1.2 Å beneath the outermost plane of a face, though open to the vacuum", "r²SCAN": {"site_without_the_guest": {"neighbours": "10 Al at a mean 2.84 Å"}, "guest_off_that_site_A": 0.37, "guest_to_neighbours_A": {"Al": [2.83, 2.84, 2.84, 2.88, 2.88, 2.94, 2.94, 3.09, 3.11, 3.11]}, "largest_move_of_the_host_A": 0.37, "guest_Bader_charge_e": 1.5, "change_in_work_function_eV": -0.02, "segregation_energy_eV": -0.21}, "change_in_work_of_separation_eV_per_guest": {"r²SCAN": 0.01, "PBEsol": 0.0, "RPBE": 0.01}, "at_this_coverage": {"r²SCAN": {"J_m2": 0.0, "percent_of_the_clean_work": 0.1}}, "agreement": "In r²SCAN, PBEsol and RPBE the value is within 0.05 eV of zero."}}, "structure": {"about": "The lowest form at the boundary, relaxed in r²SCAN, in Å, from the guest outwards. The boundary is normal to z.", "cell": [[5.649, 6.919, 0.0], [-5.649, 6.919, 0.0], [0.0, 0.0, 26.775]], "atoms": "Mg 0.00 0.00 0.00; Al 1.43 -2.45 -0.22; Al -1.43 -2.44 -0.22; Al 0.00 2.50 -1.35; Al 2.86 -0.07 0.38; Al -2.86 -0.07 0.38; Al -1.40 2.22 1.24; Al 1.40 2.22 1.24; Al 0.00 -1.76 -2.43; Al -1.40 -0.08 2.85; Al 1.41 -0.09 2.85; Al 0.00 -2.39 2.14; Al 1.39 0.64 -3.03; Al -1.39 0.64 -3.03; Al -2.81 2.29 -1.23; Al 2.81 2.29 -1.23; Al 2.82 -1.68 -2.41; Al -2.82 -1.68 -2.41; Al 2.82 -2.40 2.16; Al -2.82 -2.40 2.16; Al 0.01 2.20 3.71; Al 1.42 4.55 -0.21; Al -1.42 4.55 -0.21; Al 0.00 -4.63 -1.26; Al 0.01 2.94 -4.03; Al 0.00 4.52 2.16; Al -1.40 -4.73 1.27; Al 1.41 -4.73 1.27; Al -4.24 -0.09 2.89; Al 4.24 -0.09 2.89; Al -2.81 2.20 3.71; Al 2.83 2.20 3.71; Al -4.23 0.65 -3.06; Al 4.23 0.65 -3.06; Al -1.41 -1.68 -4.82; Al 1.42 -1.68 -4.82; Al -1.40 -2.39 4.56; Al 1.43 -2.39 4.56; Al 0.02 -0.09 5.36; Al 0.01 0.62 -5.57; Al 0.01 -4.01 -4.00; Al -2.81 2.93 -3.97; Al 2.83 2.93 -3.97; Al 0.00 5.24 -2.42; Al 0.01 -4.71 3.72; Al -2.80 -0.09 5.35; Al 2.84 -0.09 5.35; Al -2.81 0.62 -5.57; Al 2.83 0.62 -5.57; Al -1.40 4.52 4.57; Al 1.43 4.52 4.57; Al -4.23 -1.68 -4.82; Al 4.24 -1.68 -4.82; Al -1.39 2.22 6.16; Al 1.43 2.22 6.16; Al 0.00 6.86 0.34; Al -1.40 2.93 -6.41; Al 1.43 2.93 -6.42; Al 0.03 -2.40 7.00; Al 0.02 -1.68 -7.24; Al -1.40 -3.99 -6.41; Al 1.43 -3.99 -6.41; Al -1.39 -4.70 6.16; Al 1.43 -4.70 6.15; Al -2.79 -2.40 7.00; Al 2.85 -2.39 6.99; Al -2.81 -1.68 -7.24; Al -1.38 -0.09 7.83; Al 2.84 -1.68 -7.25; Al 1.45 -0.09 7.83; Al -1.39 0.63 -8.05; Al 1.43 0.63 -8.05; Al 0.03 4.52 7.00; Al 0.01 -6.30 -5.58; Al 0.02 6.83 5.37; Al 0.04 2.21 8.58; Al -4.20 -0.09 7.83; Al 4.27 -0.09 7.83; Al 0.02 5.24 -7.25; Al -4.22 0.63 -8.04; Al 4.26 0.63 -8.05; Al -2.79 2.21 8.58; Al 2.86 2.21 8.58; Al 0.03 2.93 -8.84; Al 0.02 -3.98 -8.84; Al -2.80 2.94 -8.84; Al 2.85 2.93 -8.84; Al 0.03 -4.71 8.58; Al -1.37 -2.40 9.42; Al 1.45 -2.40 9.42; Al -1.38 -1.66 -9.69; Al 1.44 -1.66 -9.69; Al 0.04 -0.12 10.36; Al -1.37 4.52 9.42; Al 1.46 4.52 9.42; Al 0.03 0.64 -10.53; Al -4.21 -1.66 -9.69; Al 4.27 -1.66 -9.69; Al -2.78 -0.12 10.36; Al 2.87 -0.12 10.36; Al -2.79 0.64 -10.53; Al 2.86 0.64 -10.53; Al -1.37 2.22 10.99; Al 1.45 2.22 10.99; Al -1.37 2.95 -11.24; Al 1.45 2.95 -11.24; Al -1.37 -3.97 -11.24; Al 1.45 -3.97 -11.24; Al -1.37 -4.70 10.99; Al 1.45 -4.70 10.99; Al 0.04 -1.65 -12.14; Al 0.03 -6.28 -10.53; Al -1.37 -1.78 12.14; Al 1.45 -1.78 12.14; Al 0.04 6.80 10.36; Al -2.79 -1.64 -12.14; Al 2.86 -1.64 -12.14; Al -4.20 -1.78 12.14; Al -1.37 0.61 -13.08; Al 1.45 0.61 -13.07; Al 0.04 5.27 -12.14; Al -1.37 5.14 12.14; Al 0.04 2.95 13.18; Al -4.20 0.61 -13.08; Al 0.04 -3.97 13.18; Al 4.28 0.61 -13.07; Al -2.78 2.95 13.18; Al 2.87 2.95 13.18"}, "run_times": ["relaxations with the learned potential PET-MAD, which propose the guest's sites, 3 runs (128 to 256 atoms): 107 to 500 s each on 16 vCPUs (AMD EPYC, Intel Xeon).", "r²SCAN relaxation, 20 runs (128 to 257 atoms): 33 to 169 s each on 8 vCPUs (AMD EPYC, AMD EPYC 9755, Intel Xeon).", "r²SCAN single point, with a search for lower electronic states, in the DFT code, 2 runs (256 atoms): 177 to 224 s each on 32 vCPUs (AMD EPYC, Intel Xeon).", "PBEsol stresses of the perfect crystal, for its lattice, in the DFT code (1 atoms): 4 s on 16 vCPUs (AMD EPYC).", "PBEsol single point, with a search for lower electronic states, in the DFT code, 4 runs (128 to 256 atoms): 12 to 28 s each on one H100.", "RPBE stresses of the perfect crystal, for its lattice, in the DFT code (1 atoms): 4 s on 16 vCPUs (AMD EPYC).", "RPBE single point, with a search for lower electronic states, in the DFT code, 4 runs (128 to 256 atoms): 12 to 15 s each on one H100.", "r²SCAN single point, with a search for lower electronic states, in the DFT code, 7 runs (128 atoms): 92 to 265 s each on 16 vCPUs (AMD EPYC, Intel Xeon).", "PBEsol single point, with a search for lower electronic states, in the DFT code, 3 runs (128 atoms): 73 to 351 s each on 16 vCPUs (AMD EPYC, Intel Xeon).", "RPBE single point, with a search for lower electronic states, in the DFT code, 3 runs (128 atoms): 60 to 154 s each on 16 vCPUs (AMD EPYC).", "r²SCAN single point, with a search for lower electronic states, in the DFT code, 4 runs (128 atoms): 16 to 20 s each on one H100."]}